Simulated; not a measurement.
{"series": "Vacancies, alone or with a guest, diffusing along the Σ7 (321)[-111] symmetric tilt boundary of TiN (rock salt)", "what_changes": "the moving element", "about": "These values are gathered from the members' own records, and the series may have further members that aren't given here. A pair of members is compared in the methods that have both. The methods disagree on it if two put it in opposite orders, each by more than any stated margin, and it's otherwise too close to tell if one is within that margin. Signs are counted likewise. A percentage is null where the mean size is within the margin. Agreement between methods doesn't show that they're right.", "quantities": [{"quantity": "migration barrier in the easiest direction, in eV", "methods_and_checks": ["r²SCAN forms and saddles in the DFT code, from a learned potential's search, with the other methods as single points on those structures, scaled to their own lattices. They're at 0 K, with one defect in a small periodic cell. Each migration barrier counts from the lowest state in its own cell, so a boundary that binds the mover can have a higher one than the crystal and still carry more. A migration barrier leaves out the cost of forming the defect. No antisites were sought. Too few measurements could be compared to pass or fail our migration barriers in conducting compounds. The mean error of r²SCAN was 1.56 eV for 3 loosely measured activation energies of guests in films of TiN (205% of their size, with all of ours too high). Such measurements disagree widely, and a film may have open gaps between its grains."], "members": [{"member": "the N vacancy", "r²SCAN": 2.76, "PBEsol": 2.66, "RPBE": 2.22}, {"member": "O in place of N, with one N vacancy", "r²SCAN": 2.93, "PBEsol": 3.16, "RPBE": 2.49}, {"member": "Al in place of Ti, with one Ti vacancy", "r²SCAN": 3.08, "PBEsol": 3.22, "RPBE": 2.65}, {"member": "Si in place of Ti, with one Ti vacancy", "r²SCAN": 3.4, "PBEsol": 3.66, "RPBE": 3.26}, {"member": "the Ti vacancy", "r²SCAN": 2.87, "PBEsol": 3.02, "RPBE": 2.46}, {"member": "Cu in place of Ti, with one Ti vacancy", "r²SCAN": 3.01, "PBEsol": 3.19, "RPBE": 2.83}], "agreement": {"margin": 0.05, "all methods": {"on_each_member's_sign": {"agree": 6, "disagree": 0}, "on_each_pair's_order": {"agree": 12, "disagree": 1, "too_close_to_tell": 2}}, "PBEsol against r²SCAN": {"on_each_member's_sign": {"agree": 6, "disagree": 0}, "on_each_pair's_order": {"agree": 13, "disagree": 0, "too_close_to_tell": 2}, "mean_difference": 0.143, "mean_absolute_difference_as_percent_of_the_mean_size": 5.9, "mean_absolute_difference_in_changes_between_members_as_percent_of_their_mean_size": 53.7}, "RPBE against r²SCAN": {"on_each_member's_sign": {"agree": 6, "disagree": 0}, "on_each_pair's_order": {"agree": 13, "disagree": 1, "too_close_to_tell": 1}, "mean_difference": -0.357, "mean_absolute_difference_as_percent_of_the_mean_size": 11.9, "mean_absolute_difference_in_changes_between_members_as_percent_of_their_mean_size": 71.6}}}, {"quantity": "segregation energy of the lowest state, in eV (negative where it's bound)", "methods_and_checks": [{"for": ["the N vacancy", "O in place of N, with one N vacancy", "Al in place of Ti, with one Ti vacancy", "Si in place of Ti, with one Ti vacancy", "the Ti vacancy"], "about": "r²SCAN forms and saddles in the DFT code, from a learned potential's search, with the other methods as single points on those structures, scaled to their own lattices. They're at 0 K, with one defect in a small periodic cell. Each migration barrier counts from the lowest state in its own cell, so a boundary that binds the mover can have a higher one than the crystal and still carry more. A migration barrier leaves out the cost of forming the defect. No antisites were sought. Too few measurements could be compared to pass or fail our migration barriers in conducting compounds. The mean error of r²SCAN was 1.56 eV for 3 loosely measured activation energies of guests in films of TiN (205% of their size, with all of ours too high). Such measurements disagree widely, and a film may have open gaps between its grains."}, {"for": ["Cu in place of Ti, with one Ti vacancy"], "about": "r²SCAN forms and saddles in the DFT code, from a learned potential's search, with the other methods as single points on those structures, scaled to their own lattices. They're at 0 K, with one defect in a small periodic cell. Each migration barrier counts from the lowest state in its own cell, so a boundary that binds the mover can have a higher one than the crystal and still carry more. A migration barrier leaves out the cost of forming the defect. No antisites were sought. Too few measurements could be compared to pass or fail our migration barriers in conducting compounds. The mean error of r²SCAN was 1.56 eV for 3 loosely measured activation energies of guests in films of TiN (205% of their size, with all of ours too high). Such measurements disagree widely, and a film may have open gaps between its grains. The perfect crystal's energy, from which a segregation energy counts, is corrected to a cell of 432 sites, by r²SCAN's change there, in every method. "}], "members": [{"member": "the N vacancy", "r²SCAN": -0.39, "PBEsol": -0.46, "RPBE": -0.3}, {"member": "O in place of N, with one N vacancy", "r²SCAN": -1.14, "PBEsol": -1.24, "RPBE": -0.95}, {"member": "Al in place of Ti, with one Ti vacancy", "r²SCAN": -0.87, "PBEsol": -1.0, "RPBE": -0.81}, {"member": "Si in place of Ti, with one Ti vacancy", "r²SCAN": -1.74, "PBEsol": -1.53, "RPBE": -1.63}, {"member": "the Ti vacancy", "r²SCAN": -0.85, "PBEsol": -0.97, "RPBE": -0.79}, {"member": "Cu in place of Ti, with one Ti vacancy", "r²SCAN": -1.67, "PBEsol": -1.79, "RPBE": -1.74}], "agreement": {"margin": 0.05, "all methods": {"on_each_member's_sign": {"agree": 6, "disagree": 0}, "on_each_pair's_order": {"agree": 13, "disagree": 1, "too_close_to_tell": 1}}, "PBEsol against r²SCAN": {"on_each_member's_sign": {"agree": 6, "disagree": 0}, "on_each_pair's_order": {"agree": 13, "disagree": 1, "too_close_to_tell": 1}, "mean_difference": -0.055, "mean_absolute_difference_as_percent_of_the_mean_size": 11.3, "mean_absolute_difference_in_changes_between_members_as_percent_of_their_mean_size": 19.7}, "RPBE against r²SCAN": {"on_each_member's_sign": {"agree": 6, "disagree": 0}, "on_each_pair's_order": {"agree": 13, "disagree": 1, "too_close_to_tell": 1}, "mean_difference": 0.0733, "mean_absolute_difference_as_percent_of_the_mean_size": 8.7, "mean_absolute_difference_in_changes_between_members_as_percent_of_their_mean_size": 15.6}}}, {"quantity": "migration barrier in the easiest direction less the perfect crystal's, in eV", "methods_and_checks": ["r²SCAN forms and saddles in the DFT code, from a learned potential's search, with the other methods as single points on those structures, scaled to their own lattices. They're at 0 K, with one defect in a small periodic cell. Each migration barrier counts from the lowest state in its own cell, so a boundary that binds the mover can have a higher one than the crystal and still carry more. A migration barrier leaves out the cost of forming the defect. No antisites were sought. Too few measurements could be compared to pass or fail our migration barriers in conducting compounds. The mean error of r²SCAN was 1.56 eV for 3 loosely measured activation energies of guests in films of TiN (205% of their size, with all of ours too high). Such measurements disagree widely, and a film may have open gaps between its grains."], "members": [{"member": "the N vacancy", "r²SCAN": -1.02, "PBEsol": -1.06, "RPBE": -1.11}, {"member": "O in place of N, with one N vacancy", "r²SCAN": -0.48, "PBEsol": -0.2, "RPBE": -0.52}, {"member": "Al in place of Ti, with one Ti vacancy", "r²SCAN": -0.73, "PBEsol": -0.72, "RPBE": -0.83}, {"member": "Si in place of Ti, with one Ti vacancy", "r²SCAN": -0.31, "PBEsol": -0.31, "RPBE": -0.05}, {"member": "the Ti vacancy", "r²SCAN": -1.0, "PBEsol": -0.99, "RPBE": -1.08}, {"member": "Cu in place of Ti, with one Ti vacancy", "r²SCAN": 0.1, "PBEsol": 0.2, "RPBE": 0.21}], "agreement": {"margin": 0.05, "all methods": {"on_each_member's_sign": {"agree": 5, "disagree": 0, "too_close_to_tell": 1}, "on_each_pair's_order": {"agree": 13, "disagree": 1, "too_close_to_tell": 1}}, "PBEsol against r²SCAN": {"on_each_member's_sign": {"agree": 6, "disagree": 0}, "on_each_pair's_order": {"agree": 13, "disagree": 1, "too_close_to_tell": 1}, "mean_difference": 0.06, "mean_absolute_difference_as_percent_of_the_mean_size": 12.1, "mean_absolute_difference_in_changes_between_members_as_percent_of_their_mean_size": 24.0}, "RPBE against r²SCAN": {"on_each_member's_sign": {"agree": 5, "disagree": 0, "too_close_to_tell": 1}, "on_each_pair's_order": {"agree": 14, "disagree": 0, "too_close_to_tell": 1}, "mean_difference": 0.01, "mean_absolute_difference_as_percent_of_the_mean_size": 18.7, "mean_absolute_difference_in_changes_between_members_as_percent_of_their_mean_size": 30.8}}}, {"quantity": "activation energy of that mover's dilute flux in the easiest direction less the perfect crystal's, in eV (with the segregation energy counted)", "methods_and_checks": [{"for": ["the N vacancy", "O in place of N, with one N vacancy", "Al in place of Ti, with one Ti vacancy", "Si in place of Ti, with one Ti vacancy", "the Ti vacancy"], "about": "r²SCAN forms and saddles in the DFT code, from a learned potential's search, with the other methods as single points on those structures, scaled to their own lattices. They're at 0 K, with one defect in a small periodic cell. Each migration barrier counts from the lowest state in its own cell, so a boundary that binds the mover can have a higher one than the crystal and still carry more. A migration barrier leaves out the cost of forming the defect. No antisites were sought. Too few measurements could be compared to pass or fail our migration barriers in conducting compounds. The mean error of r²SCAN was 1.56 eV for 3 loosely measured activation energies of guests in films of TiN (205% of their size, with all of ours too high). Such measurements disagree widely, and a film may have open gaps between its grains."}, {"for": ["Cu in place of Ti, with one Ti vacancy"], "about": "r²SCAN forms and saddles in the DFT code, from a learned potential's search, with the other methods as single points on those structures, scaled to their own lattices. They're at 0 K, with one defect in a small periodic cell. Each migration barrier counts from the lowest state in its own cell, so a boundary that binds the mover can have a higher one than the crystal and still carry more. A migration barrier leaves out the cost of forming the defect. No antisites were sought. Too few measurements could be compared to pass or fail our migration barriers in conducting compounds. The mean error of r²SCAN was 1.56 eV for 3 loosely measured activation energies of guests in films of TiN (205% of their size, with all of ours too high). Such measurements disagree widely, and a film may have open gaps between its grains. The perfect crystal's energy, from which a segregation energy counts, is corrected to a cell of 432 sites, by r²SCAN's change there, in every method. "}], "members": [{"member": "the N vacancy", "r²SCAN": -1.42, "PBEsol": -1.51, "RPBE": -1.4}, {"member": "O in place of N, with one N vacancy", "r²SCAN": -1.61, "PBEsol": -1.44, "RPBE": -1.47}, {"member": "Al in place of Ti, with one Ti vacancy", "r²SCAN": -1.6, "PBEsol": -1.72, "RPBE": -1.64}, {"member": "Si in place of Ti, with one Ti vacancy", "r²SCAN": -2.05, "PBEsol": -1.84, "RPBE": -1.68}, {"member": "the Ti vacancy", "r²SCAN": -1.86, "PBEsol": -1.96, "RPBE": -1.86}, {"member": "Cu in place of Ti, with one Ti vacancy", "r²SCAN": -1.57, "PBEsol": -1.59, "RPBE": -1.53}], "agreement": {"margin": 0.05, "all methods": {"on_each_member's_sign": {"agree": 6, "disagree": 0}, "on_each_pair's_order": {"agree": 9, "disagree": 2, "too_close_to_tell": 4}}, "PBEsol against r²SCAN": {"on_each_member's_sign": {"agree": 6, "disagree": 0}, "on_each_pair's_order": {"agree": 10, "disagree": 2, "too_close_to_tell": 3}, "mean_difference": 0.00833, "mean_absolute_difference_as_percent_of_the_mean_size": 7.0, "mean_absolute_difference_in_changes_between_members_as_percent_of_their_mean_size": 62.8}, "RPBE against r²SCAN": {"on_each_member's_sign": {"agree": 6, "disagree": 0}, "on_each_pair's_order": {"agree": 10, "disagree": 1, "too_close_to_tell": 4}, "mean_difference": 0.0883, "mean_absolute_difference_as_percent_of_the_mean_size": 6.0, "mean_absolute_difference_in_changes_between_members_as_percent_of_their_mean_size": 61.8}}}]}